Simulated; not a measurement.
{"formula": "Ba8P5Se", "space_group": "I-4", "property": "Bader charges", "method": {"name": "r²SCAN+rVV10, with Bader's analysis of the density", "program": "our DFT code", "known_error": "In our tests on over 100 crystals, our DFT code's and VASP's mean charges of an element differed by 0.01 e in the median, and by about 0.3 e at most, in perchlorates, where our DFT code's match a calculation with all the electrons."}, "notes": ["A Bader charge is not an oxidation state: in a salt it's usually smaller, and in an alloy it also counts how the atoms share the space.", "Our own script averages the atoms' charges, and gives any maximum of the density on a bond between two like atoms of a non-metal or metalloid to those atoms.", "Electrons between the atoms, as in an electride, count as an atom's unless the density has a maximum there."], "caution": "The crystal's structure or ground state is in some doubt; see the notes after the results.", "structure": {"cell": {"a": 9.759, "c": 9.722}, "sites": [["Ba", "8g", 0.0682, 0.3169, 0.941], ["Ba", "8g", 0.0719, 0.1765, 0.3069], ["P", "2a", 0, 0, 0], ["P", "8g", 0.1269, 0.2479, 0.6241], ["Se", "2c", 0, 0.5, 0.25]], "relaxed_in": "r²SCAN+rVV10", "starting_structure": "a guess, made by putting other elements into another crystal's structure, and relaxing or resizing it with learned potentials"}, "values": {"mean_charges_e": {"Ba": 1.29, "P": -1.78, "Se": -1.44}, "mean_basin_volumes_Å3": {"Ba": 28.3, "P": 39.5, "Se": 39.2}}, "ground_state": {"method": "r²SCAN+rVV10", "program": "our DFT code", "energy_above_hull_meV_per_atom": 11, "magnetic_order": "ferromagnetic", "kind_of_order_is_decided_in_this_method": false}, "notes_on_the_results": {"notes": ["The remaining notes are on the crystal's structure and ground state.", "The magnetic order is undecided, since no order with opposed spins was tried. DFT often gives a metal weak moments that the real one lacks, so this one's may not be real.", "The ground state's Fermi level lies about 0.3 eV below a gap of about 1.4 eV, with 1 hole between them for every 14 atoms."]}, "run_times": {"this_property": ["Our DFT code, r²SCAN+rVV10 single point with Bader charges (14 atoms, 192 k-points, spin-polarised): 1.8 min on 16 vCPUs (AMD EPYC)."]}}